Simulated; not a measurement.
{"title": "Diffusion of Li through ordered TiTaN₂, as an interstitial", "series": ["Guests in ordered TiTaN₂, between the sites", "Li in conducting nitrides, between the sites"], "method": "Plane-wave PAW DFT in our DFT code, in a neutral periodic cell of the ideal crystal, of fixed size, at 0 K, with no zero-point energy or spin–orbit coupling. The learned potential PET-OMat-S 1.0 proposed starting structures, and gives none of the values. r²SCAN relaxed them with quicker settings: a 2×2×2 k-mesh, a smearing of 0.2 eV, coarser grids, larger cores for a host's late metals, and plane waves that fade out around 390 eV. r²SCAN's energies are single points at those structures, on a 6×6×6 mesh (interpolated from a coarser one) with that cutoff at 510 eV and a search for lower electronic and magnetic states, and are extrapolated from a smearing of 0.1 eV to none. PBEsol, RPBE and optB86b-vdW gave single points on the coarse mesh, with spin only where r²SCAN has moments and with those structures stretched to each one's own lattice, and take r²SCAN's correction for the mesh. Tantalum has 13 valence electrons.", "search": "The potential found 9 forms and tried 26 paths between them. r²SCAN then made 7 relaxations, screened the saddles that could matter by single points, and made 2 climbing-image elastic bands, from bent starts. No saddle's vibrations were calculated. The search lets the guest push out a host atom that stays near, but adds no other defect to the ideal crystal. This is diffusion through the perfect lattice, while in a real film grain boundaries are often much faster.", "definitions": "The migration barrier is the highest saddle of the lowest path found on which the guest can travel without end, over the defect's lowest form. The highest saddle over the guest's own element is the solution energy plus the barrier. The guest comes from body-centred cubic Li. A relaxation volume is by how much the defect would swell the crystal at a fixed shape (which the bulk modulus also assumes), and directions are on the conventional cell's three axes.", "known_errors": "Interstitials' barriers in compounds haven't been checked against measurements. In tests, a final mesh 1.6 times as dense moved 9 barriers by 0.01 eV on average (0.4% of their size, and 0.03 eV at most), and 21 vacancies' formation energies by 0.03 eV on average (1.4% of their size, and 0.13 eV at most). Cells of twice the size moved 14 barriers by 0.09 eV on average (3.0% of their size, and 0.39 eV at most), and 12 vacancies' formation energies by 0.07 eV on average (2.3% of their size, and 0.29 eV at most). VASP in our DFT code's place moved 7 barriers by 0.01 eV on average (0.3% of their size, and 0.02 eV at most), and 4 vacancies' formation energies by 0.01 eV on average (0.3% of their size, and 0.02 eV at most). The search can miss a lower path or form. Of 53 routes that a test searched again, twice as hard and with other potentials, 4 ended with a saddle or a resting form over 0.1 eV lower, and 2 with one that much higher, by up to 23% of the barrier. ", "host": {"name": "ordered TiTaN₂", "structure": "rock salt with its two metals in the γ-LiFeO₂ order, as a model of the random alloy", "space_group": "I4_1/amd (141)", "r²SCAN lattice constants, Å": [4.319, 4.319, 8.647], "r²SCAN bulk modulus, GPa": 322, "supercell": "128 sites, at least 12.22 Å from their images", "formation energy, eV per atom": {"r²SCAN": -1.5, "PBEsol": -1.53, "RPBE": -1.12, "optB86b-vdW": -1.53}, "r²SCAN mean Bader charges, e": {"Ti": 1.74, "Ta": 2.06, "N": -1.9}}, "values": {"migration barrier, eV": {"r²SCAN": 1.31, "PBEsol": 1.28, "RPBE": 1.16, "optB86b-vdW": 1.26}, "solution energy, eV": {"r²SCAN": 3.53, "PBEsol": 4.08, "RPBE": 3.79, "optB86b-vdW": 3.86}, "highest saddle over the guest's own element, eV": {"r²SCAN": 4.84, "PBEsol": 5.36, "RPBE": 4.95, "optB86b-vdW": 5.12}, "directions": "That barrier is for travel in all three dimensions.", "agreement": "r²SCAN, PBEsol, RPBE and optB86b-vdW put the migration barrier from 1.16 to 1.31 eV, a spread of 11% of r²SCAN's value."}, "rates": {"about": "Each is log₁₀ of a rate in s⁻¹, as ν exp(−E/kT) with that functional's energy. ν is 14 THz, the frequency in a sine-shaped well of the limiting hop's r²SCAN height, length and mass. That leaves out the entropy and the number of equivalent hops, which can add two or more decades, and an error of 0.1 eV is 0.75 decades at 400 °C.", "one interstitial's passages over the highest saddle": {"100 °C": {"r²SCAN": -4.6, "PBEsol": -4.2, "RPBE": -2.6, "optB86b-vdW": -3.9}, "400 °C": {"r²SCAN": 3.3, "PBEsol": 3.5, "RPBE": 4.4, "optB86b-vdW": 3.7}, "800 °C": {"r²SCAN": 7.0, "PBEsol": 7.1, "RPBE": 7.7, "optB86b-vdW": 7.2}}}, "the lowest form, in r²SCAN": {"form": "The guest lies off the sites, 1.79 Å from the nearest.", "guest's nearest atoms' distances, Å": {"N": [1.79, 1.79, 1.86, 1.86], "Ti": [2.14, 2.14], "Ta": [2.24, 2.24]}, "guest's Bader charge, e": 0.79, "guest's Bader volume, Å³": 2.0, "guest's moment, μB": 0.0, "relaxation volume, Å³": 9.9, "atoms around the guest (x y z from it, Å)": "N 1.08 -0.93 -1.08; N -1.08 -0.93 1.08; N -1.03 1.16 -1.03; N 1.03 1.16 1.04; Ti -1.30 -1.13 -1.28; Ti 1.30 -1.13 1.28; Ta 1.23 1.39 -1.25; Ta -1.23 1.39 1.25; N -1.05 -3.16 -1.07; N 1.05 -3.16 1.07"}, "the highest saddle, in r²SCAN": {"on a hop in which": "the guest moves 2.16 Å", "guest's nearest atoms' distances, Å": {"N": [1.72, 1.73], "Ti": [1.91], "Ta": [2.19]}, "guest's Bader charge, e": 0.8, "guest's Bader volume, Å³": 2.2, "guest's moment, μB": 0.0, "relaxation volume, Å³": 11.7, "atoms around the guest (x y z from it, Å)": "N 0.00 0.86 -1.49; N 0.00 -1.50 0.87; Ti 0.00 1.36 1.34; Ta 0.00 -1.55 -1.55; N 1.95 0.79 0.81; N -1.95 0.79 0.81; Ti 2.20 0.92 -1.31; Ti -2.21 0.92 -1.31; Ta 2.20 -1.38 0.89; Ta -2.20 -1.38 0.89; N 2.11 -1.28 -1.33; N -2.11 -1.29 -1.33; N 0.00 0.82 3.19; N 0.00 3.23 0.83; Ti 0.00 -1.38 3.07; Ta 0.00 3.10 -1.40"}, "path": {"about": "Energies here are r²SCAN's with the quicker settings, over form A, which is the lowest with the final ones. These hops can be repeated without end, and each round advances the guest by 2.16 Å along [1 0 0] on average.", "forms": {"A": {"energy, eV": 0.0, "form": "The guest lies off the sites, 1.79 Å from the nearest."}}, "hops": [{"from": "A", "to": "A", "in which": "the guest moves 2.16 Å", "top, eV": 1.31}]}, "run_times": ["r²SCAN relaxation of the perfect supercell, in our DFT code (128 atoms): 82 s on 16 vCPUs (AMD EPYC).", "r²SCAN single points at the full cutoff, on the fine mesh with a search for lower electronic states, and on the coarse mesh, in our DFT code, 4 runs (128 to 129 atoms): 541 to 964 s each on 32 vCPUs (AMD EPYC, Intel Xeon).", "single points in PBEsol, RPBE, optB86b-vdW, in our DFT code, 2 runs (128 to 129 atoms): 118 to 421 s each on 8 vCPUs (AMD EPYC).", "relaxations of a reference crystal or molecule in each functional, in our DFT code, 10 runs (1 to 8 atoms): 4 to 110 s each on 8 vCPUs (AMD EPYC).", "a search for forms and paths with the learned potential PET-OMat-S 1.0, which only proposes structures (129 atoms): 365 s on 8 vCPUs (Intel Xeon).", "a stretch of the search for the lowest path, which is many r²SCAN relaxations and elastic bands, in our DFT code (129 atoms): 2,136 s on 16 vCPUs (AMD EPYC)."]}